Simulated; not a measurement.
{"material": "Pnma SrRuO₃(010) on F-43m ZnSe(100)", "family": "metals on semiconductors and insulators", "design": {"substrate": "ZnSe", "film": "SrRuO3", "fit": 1}, "method": "One abrupt interface between two stoichiometric slabs in vacuum, at 0 K, with the film strained to the substrate. Indices are on the axes of each space group's standard setting. Each crystal was relaxed beforehand in r²SCAN+rVV10 in VASP. The learned potential PET-MAD ranked its faces and endings, and with D3 chose the arrangement, and but for magnetic metals and some other magnets set the film's thinning and inner displacements and each slab's far face, which DFT holds as they are. r²SCAN+rVV10 in our DFT code (PAW, 480 eV, dipole correction) relaxed up to 6 Å on each side of the interface, and the same atoms of each slab alone, for up to three pairs of endings. The values are those of the pair with the highest work of separation less the cost of its two cuts, which is the potential's less what the bare slabs gain in DFT. Band edges are those of the unstrained bulk crystals in HSE06, plus any spin–orbit shift from r²SCAN in VASP, lined up by the atoms' potentials in each slab's middle, and followed to the interface along any field there.", "check_against_measurements": {"summary": "The barriers were compared with published measurements on 249 pairs, whatever face was measured and with a pair's two barriers related by its measured gap, and were 0.45 eV off for electrons and 0.53 for holes (root mean square), with the largest misses on wide gaps. Their differences between two substrates under one metal beat predicting none, though for electrons only narrowly without the gaps of over 5 eV, but those between two metals on one substrate didn't: they were 0.44 eV off against 0.38, though 70% of those measured at 0.2 eV or more had the right sign. The works were compared with those of 62 pairs, mostly from liquid drops on ceramics or glass and then raised by 28% (the median by which the solid metals' calculated surface energies exceed their liquids' measured surface tensions), and were 0.76 J/m² too high on average, most of all on nitrides, SiC and diamond, and their differences were worse than predicting none (1.04 against 0.54 J/m²). The dipole is unchecked. Where two metals' barriers were calculated to differ by 0.65 eV or more, the measured difference was typically a third of that, so a ranking of metals is the calculation's, and may not hold in real contacts. The 25 electron barriers that were calculated at 0.6 eV or less, with 1.5 eV or more for holes, were 0.5 eV too low on average. About a fifth of the library was added after this comparison: most of its magnets, ordered alloys and semimetals, every crystal of over 24 atoms, and those with Pr, Nd or a noble gas. Eleven electron barriers with those metals, seven of them Cr's, were then 0.77 eV off, or 0.43 without Cr on BN, which was 2.2 eV too low. Three more were stopped unfinished.", "properties": {"electron barrier": {"bar": "missed, with an error in a change of substrate of 0.63 eV, against a bar of 0.40 and 1.31 for predicting no change", "least_change_taken_as_resolved": "0.65 eV"}, "hole barrier": {"bar": "missed, with an error in a change of substrate of 0.80 eV, against a bar of 0.40 and 1.71 for predicting no change", "least_change_taken_as_resolved": "0.8 eV"}}, "failed": {"a barrier's change between two metals on one substrate": "an error of 0.44 eV, against a bar of 0.40 and 0.38 for predicting no change", "work of separation": "an error in a change of 1.04 J/m², against a bar of 0.45 and 0.54 for predicting no change"}}, "known_limit": "Against measurements of liquid metals on crystals with a gap, this method's works of separation did worse than predicting no change. They are those of ideal, clean faces, and can be many times the measured ones, above all on diamond, SiC and nitrides. Our DFT code often warns that a k-mesh, which is shifted off Γ, lacks the crystal's symmetry. For 107 bulk crystals with that warning, the HSE06 gaps were within 0.1 eV of VASP's. Its effect on the slabs is untested.", "warnings": ["Nothing tests how far the two crystals would react in time, or whether this interface could be grown. Other faces, endings or oxygen contents can give very different values."], "caution": "Some of these results are doubtful; see the notes after them.", "substrate": {"formula": "ZnSe", "space_group": "F-43m", "lattice_lengths_A": [5.645, 5.645, 5.645], "face": "(100)", "cells_in_the_ending": 2, "outer_planes_before_relaxing": "Zn, Se₂ at 1.4 Å, Zn₂ at 2.8 Å", "on_the_relaxed_bare_face": "each element's outermost atom lies at a depth of 0.0 Å for Zn and 0.1 Å for Se", "hse06_gap_eV": 2.34, "r2scan_rvv10_gap_without_spin_orbit_coupling_eV": 1.87, "spin_orbit_coupling_included": true, "bare_ionisation_energy_eV": 5.85, "bare_electron_affinity_eV": 3.51}, "film": {"formula": "SrRuO3", "space_group": "Pnma", "lattice_lengths_A": [5.531, 7.848, 5.568], "face": "(010)", "cells_in_the_ending": 1, "outer_planes_before_relaxing": "Ru₂O₂, O₂ at 0.5 Å, Sr₂O₂ at 2.2 Å", "on_the_relaxed_bare_face": "each element's outermost atom lies at a depth of 0.0 Å for O, 0.3 Å for Ru and 2.0 Å for Sr", "note": "The lattice lengths are the unstrained crystal's, and the bare levels the strained film's.", "bare_work_function_eV": 4.9}, "fit": "1 cell of SrRuO₃(010) on 2 of ZnSe(100), with [001] along [001], in 31.9 Å² and 58 atoms; the film is strained by +2.1% and +1.4% in the plane and −1.9% along its normal", "values": {"electron_barrier_eV": 0.81, "hole_barrier_eV": 1.53, "work_of_separation_J_per_m2": 1.51, "shortest_distance_across_A": 1.9, "interface_dipole_eV": 0.58}, "standard_errors": {}, "definitions": {"electron_barrier_eV": "The substrate's conduction edge less the Fermi level.", "hole_barrier_eV": "The Fermi level less the substrate's valence edge.", "work_of_separation_J_per_m2": "The energy to part the interface into two relaxed slabs, with the film still strained.", "shortest_distance_across_A": "The shortest distance between an atom of the substrate and one of the film.", "interface_dipole_eV": "How far joining raises the film's levels against the substrate's, from where a common vacuum level puts them."}, "search": ["the learned potential PET-MAD, with D3's dispersion, relaxed 32 placings of 4 pairs of endings, and has a work of separation of 1.48 J/m² for this one", "ZnSe(100) is made neutral by a partly filled outer plane, and ends, before relaxing and in 2 cells of its face, in Zn, Se₂ at 1.4 Å, Zn₂ at 2.8 Å", "SrRuO₃ ends, before relaxing and in one cell of its face, in Ru₂O₂, O₂ at 0.5 Å, Sr₂O₂ at 2.2 Å", "in the search, ferromagnetic SrRuO₃ kept its bulk's structure throughout"], "other_endings": ["in the same DFT with SrRuO₃ ending in Sr₂O₂, Ru₂O₂ at 1.8 Å, O₂ at 2.2 Å, which ranks 0.43 J/m² behind: electron barrier 1.03 eV, hole barrier 1.31 eV, dipole −2.28 eV and work of separation 1.01 J/m², with a bare work function of 2.26 eV for SrRuO₃ and O–Zn nearest across (its joined cell's furthest atom, of Zn, moved 0.64 Å; less sure, for a rearranged bare slab)", "in the same DFT with ZnSe ending in Se, Zn₂ at 1.4 Å, Se₂ at 2.8 Å and SrRuO₃ ending in Sr₂O₂, Ru₂O₂ at 1.8 Å, O₂ at 2.2 Å, which ranks 1.26 J/m² behind: electron barrier −0.28 eV, hole barrier 2.62 eV, dipole −2.36 eV and work of separation 0.47 J/m², with a bare ionisation energy of 7.24 eV for ZnSe, a bare work function of 2.26 eV for SrRuO₃ and O–Se nearest across (its joined cell's furthest atom, of Zn, moved 0.41 Å; less sure, for charge in r²SCAN's own bands and a negative barrier)"], "bonding": "shortest distance across 1.90 Å (O–Zn, the film's atom first); contacts within 1.17 times their covalent radii and 0.7 Å of both atoms' shortest: O–Zn 3.1 per nm² at 1.90 Å, Ru–Se 6.3 per nm² at 2.63–2.64 Å", "structure": {"cell_A": [[3.991, 3.991, 0.0], [-3.991, 3.991, 0.0], [0.0, 0.0, 43.2]], "symbols": "Zn Se Se Zn Zn Se Se Zn Zn Se Se Zn Zn Se Se Zn Zn Se Se Zn Zn Se Se Zn Zn Se Se Zn Sr Sr O O O O Ru Ru O O Sr Sr O O O O Ru Ru O O Sr Sr O O O O Ru Ru O O", "substrate_atoms": 28, "positions_from_the_learned_potential_A": [[1.99, 2.0, 6.9], [-0.25, 2.0, 7.02], [0.24, 5.99, 7.02], [3.99, 3.99, 8.49], [-0.0, 3.99, 8.49], [1.99, 3.98, 9.92], [-2.0, 4.0, 9.92], [2.0, 2.0, 11.33], [2.0, 5.99, 11.33], [-0.0, 2.0, 12.74], [-0.0, 5.99, 12.74], [0.0, 0.0, 14.15], [0.0, 3.99, 14.15], [2.0, 3.99, 15.56], [-2.0, 3.99, 15.56], [2.0, 2.0, 16.97], [-2.0, 2.0, 16.97], [0.0, 2.0, 18.38], [0.0, 5.99, 18.38], [3.99, 3.99, 19.79], [0.01, 3.99, 19.78], [1.98, 3.97, 21.21], [-1.98, 4.0, 21.19], [-1.98, 5.97, 22.65], [-1.99, 2.0, 22.58], [-0.03, 1.74, 24.01], [0.04, 6.23, 24.02], [0.11, 3.99, 24.54], [-2.1, 4.05, 36.3], [1.92, 4.08, 36.3], [0.23, 2.19, 36.3], [-0.21, 5.74, 36.3], [3.76, 3.98, 34.59], [-2.0, 2.21, 34.59], [-0.0, 5.97, 34.37], [-0.0, 1.98, 34.37], [0.23, 3.98, 34.15], [-2.0, 5.74, 34.15], [-1.9, 3.9, 32.45], [2.07, 3.87, 32.45], [-0.24, 1.78, 32.45], [0.2, 6.21, 32.45], [-2.0, 5.74, 30.74], [0.23, 3.98, 30.74], [-0.0, 1.98, 30.52], [-0.0, 5.97, 30.52], [-2.0, 2.21, 30.3], [3.76, 3.98, 30.3], [-2.1, 4.05, 28.6], [1.92, 4.08, 28.6], [0.23, 2.19, 28.6], [-0.21, 5.74, 28.6], [3.76, 3.98, 26.89], [-2.0, 2.21, 26.89], [-0.0, 5.97, 26.67], [-0.0, 1.98, 26.67], [0.23, 3.98, 26.45], [-2.0, 5.74, 26.45]], "relaxed_positions_A": [[1.99, 2.0, 6.9], [-0.25, 2.0, 7.02], [0.24, 5.99, 7.02], [3.99, 3.99, 8.49], [-0.0, 3.99, 8.49], [1.99, 3.98, 9.92], [-2.0, 4.0, 9.92], [2.0, 2.0, 11.33], [2.0, 5.99, 11.33], [0.0, 2.0, 12.74], [0.0, 5.99, 12.74], [0.0, 0.0, 14.15], [0.0, 3.99, 14.15], [2.0, 3.99, 15.56], [-2.0, 3.99, 15.56], [2.0, 2.0, 16.97], [-2.0, 2.0, 16.97], [0.0, 2.0, 18.38], [0.0, 5.99, 18.38], [3.99, 3.99, 19.81], [0.0, 3.99, 19.78], [1.97, 3.98, 21.21], [-1.98, 4.01, 21.2], [-2.0, 5.98, 22.67], [-2.0, 2.0, 22.61], [-0.03, 1.73, 24.03], [0.02, 6.26, 24.03], [0.04, 4.0, 24.59], [-2.1, 4.05, 36.28], [1.92, 4.08, 36.28], [0.24, 2.19, 36.28], [-0.21, 5.74, 36.28], [3.76, 3.98, 34.58], [-2.0, 2.22, 34.58], [0.0, 5.97, 34.36], [0.0, 1.98, 34.36], [0.23, 3.98, 34.14], [-1.99, 5.74, 34.14], [-1.89, 3.9, 32.43], [2.07, 3.88, 32.43], [-0.23, 1.78, 32.43], [0.21, 6.21, 32.43], [-1.99, 5.79, 30.73], [0.18, 3.98, 30.76], [-0.0, 1.97, 30.5], [0.02, 5.98, 30.5], [-1.99, 2.17, 30.3], [3.81, 3.97, 30.24], [-2.0, 4.01, 28.5], [1.91, 4.05, 28.5], [0.19, 2.27, 28.59], [-0.15, 5.66, 28.59], [3.88, 3.99, 26.89], [-2.01, 2.09, 26.85], [-0.02, 6.06, 26.66], [0.01, 1.92, 26.65], [0.13, 3.98, 26.48], [-1.99, 5.85, 26.58]], "largest_force_eV_per_A": 0.117}, "notes_on_the_results": {"warnings": ["ZnSe's bare levels, and so the dipole, are those of its partly filled plane, and may be far from a real surface's. So may the line-up, where the crystals hardly bond.", "Alone, the slab of ZnSe has rearranged, moving an atom of Zn by 1.2 Å, much as in the joined cell. Its bare levels are that slab's, and the work is measured against it."]}, "run_times": ["structure search with the learned potential PET-MAD and D3 (58 atoms): 149 s on 16 vCPUs (AMD EPYC).", "r²SCAN+rVV10 potentials and edges of a bulk crystal in our DFT code (2 atoms): 5 s on 16 vCPUs (Intel Xeon).", "HSE06 band edges of a bulk crystal in our DFT code (2 atoms): 6 s on 16 vCPUs (AMD EPYC).", "r²SCAN+rVV10 relaxation of a slab in our DFT code, 7 runs (28 to 58 atoms): 44 to 2,290 s each on 16 vCPUs (AMD EPYC, Intel Xeon).", "r²SCAN+rVV10 single point of a slab in our DFT code, 7 runs (28 to 58 atoms): 40 to 396 s each on 16 vCPUs (Intel Xeon)."]}